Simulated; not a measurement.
{"series": "Ordered monolayers: R–COOH → RCOO* + ½ H₂; bare NiAl(110); 4.33 molecules per nm²", "what_changes": "the tail", "about": "These values are gathered from the members' own records, and the series may have further members that aren't given here. A pair of members is compared in the methods that have both. The methods disagree on it if two put it in opposite orders, each by more than any stated margin, and it's otherwise too close to tell if one is within that margin. Signs are counted likewise. A percentage is null where the mean size is within the margin. Agreement between methods doesn't show that they're right.", "quantities": [{"quantity": "the energy of the equation, per molecule, in eV", "methods_and_checks": ["Plane-wave PAW DFT in VASP 6.6.1, at 0 K with no vibrations. rev-vdW-DF2 relaxed the structures, and r²SCAN+rVV10, optB88-vdW and BEEF-vdW are single points on those. These calculations missed our marks against measured monolayers, as their changes of work function are off by 69 to 87%, mostly too negative, and their energies are unchecked. A second, harder search of 55 random layers found a packing over 0.1 eV lower for 3 of them, by up to 0.3 eV (16%). It moved their changes of work function, which depend strongly on the packing, by about 0.14 eV (12%) on average, and by up to 1.6 eV."], "members": [{"member": "R = ethyl", "rev-vdW-DF2": -1.63, "r²SCAN+rVV10": -1.61, "optB88-vdW": -1.85, "BEEF-vdW": -1.47}, {"member": "R = butyl", "rev-vdW-DF2": -1.79, "r²SCAN+rVV10": -1.76, "optB88-vdW": -2.07, "BEEF-vdW": -1.63}, {"member": "R = pentafluorophenyl", "rev-vdW-DF2": -1.93, "r²SCAN+rVV10": -2.06, "optB88-vdW": -2.29, "BEEF-vdW": -1.73}, {"member": "R = phenyl", "rev-vdW-DF2": -1.89, "r²SCAN+rVV10": -1.92, "optB88-vdW": -2.17, "BEEF-vdW": -1.72}, {"member": "R = benzyl", "rev-vdW-DF2": -1.88, "r²SCAN+rVV10": -1.92, "optB88-vdW": -2.2, "BEEF-vdW": -1.57}, {"member": "R = octyl", "rev-vdW-DF2": -2.13, "r²SCAN+rVV10": -2.11, "optB88-vdW": -2.55, "BEEF-vdW": -1.92}, {"member": "R = 11-aminoundecyl", "rev-vdW-DF2": -2.51, "r²SCAN+rVV10": -2.52, "optB88-vdW": -3.06, "BEEF-vdW": -2.17}, {"member": "R = 11-hydroxyundecyl", "rev-vdW-DF2": -2.47, "r²SCAN+rVV10": -2.45, "optB88-vdW": -3.01, "BEEF-vdW": -2.2}, {"member": "R = undec-10-enyl", "rev-vdW-DF2": -2.36, "r²SCAN+rVV10": -2.34, "optB88-vdW": -2.87, "BEEF-vdW": -2.12}, {"member": "R = undecyl", "rev-vdW-DF2": -2.38, "r²SCAN+rVV10": -2.34, "optB88-vdW": -2.9, "BEEF-vdW": -2.12}, {"member": "R = 12,12,12-trifluorododecyl", "rev-vdW-DF2": -2.51, "r²SCAN+rVV10": -2.52, "optB88-vdW": -3.1, "BEEF-vdW": -2.23}, {"member": "R = biphenyl-4-yl", "rev-vdW-DF2": -2.22, "r²SCAN+rVV10": -2.26, "optB88-vdW": -2.63, "BEEF-vdW": -1.97}, {"member": "R = dodecyl", "rev-vdW-DF2": -2.48, "r²SCAN+rVV10": -2.45, "optB88-vdW": -3.04, "BEEF-vdW": -2.2}, {"member": "R = octadecyl", "rev-vdW-DF2": -3.0, "r²SCAN+rVV10": -3.01, "optB88-vdW": -3.77, "BEEF-vdW": -2.57}], "agreement": {"margin": 0.1, "all methods": {"on_each_member's_sign": {"agree": 14, "disagree": 0}, "on_each_pair's_order": {"agree": 67, "disagree": 0, "too_close_to_tell": 24}}, "r²SCAN+rVV10 against rev-vdW-DF2": {"on_each_member's_sign": {"agree": 14, "disagree": 0}, "on_each_pair's_order": {"agree": 73, "disagree": 0, "too_close_to_tell": 18}, "mean_difference": -0.00643, "mean_absolute_difference_as_percent_of_the_mean_size": 1.4, "mean_absolute_difference_in_changes_between_members_as_percent_of_their_mean_size": 10.8}, "optB88-vdW against rev-vdW-DF2": {"on_each_member's_sign": {"agree": 14, "disagree": 0}, "on_each_pair's_order": {"agree": 76, "disagree": 0, "too_close_to_tell": 15}, "mean_difference": -0.452, "mean_absolute_difference_as_percent_of_the_mean_size": 20.3, "mean_absolute_difference_in_changes_between_members_as_percent_of_their_mean_size": 40.9}, "BEEF-vdW against rev-vdW-DF2": {"on_each_member's_sign": {"agree": 14, "disagree": 0}, "on_each_pair's_order": {"agree": 70, "disagree": 0, "too_close_to_tell": 21}, "mean_difference": 0.254, "mean_absolute_difference_as_percent_of_the_mean_size": 11.4, "mean_absolute_difference_in_changes_between_members_as_percent_of_their_mean_size": 19.8}}}, {"quantity": "the change of work function, in eV", "methods_and_checks": ["Plane-wave PAW DFT in VASP 6.6.1, at 0 K with no vibrations. rev-vdW-DF2 relaxed the structures, and r²SCAN+rVV10, optB88-vdW and BEEF-vdW are single points on those. These calculations missed our marks against measured monolayers, as their changes of work function are off by 69 to 87%, mostly too negative, and their energies are unchecked. A second, harder search of 55 random layers found a packing over 0.1 eV lower for 3 of them, by up to 0.3 eV (16%). It moved their changes of work function, which depend strongly on the packing, by about 0.14 eV (12%) on average, and by up to 1.6 eV."], "members": [{"member": "R = ethyl", "rev-vdW-DF2": -1.91, "r²SCAN+rVV10": -2.07, "optB88-vdW": -1.89, "BEEF-vdW": -1.83}, {"member": "R = butyl", "rev-vdW-DF2": -1.85, "r²SCAN+rVV10": -2.01, "optB88-vdW": -1.84, "BEEF-vdW": -1.77}, {"member": "R = pentafluorophenyl", "rev-vdW-DF2": -0.15, "r²SCAN+rVV10": -0.36, "optB88-vdW": -0.08, "BEEF-vdW": -0.03}, {"member": "R = phenyl", "rev-vdW-DF2": -1.96, "r²SCAN+rVV10": -2.15, "optB88-vdW": -1.92, "BEEF-vdW": -1.9}, {"member": "R = benzyl", "rev-vdW-DF2": -1.62, "r²SCAN+rVV10": -1.78, "optB88-vdW": -1.6, "BEEF-vdW": -1.54}, {"member": "R = octyl", "rev-vdW-DF2": -1.82, "r²SCAN+rVV10": -1.97, "optB88-vdW": -1.8, "BEEF-vdW": -1.74}, {"member": "R = 11-aminoundecyl", "rev-vdW-DF2": -2.6, "r²SCAN+rVV10": -2.76, "optB88-vdW": -2.56, "BEEF-vdW": -2.48}, {"member": "R = 11-hydroxyundecyl", "rev-vdW-DF2": -1.54, "r²SCAN+rVV10": -1.71, "optB88-vdW": -1.51, "BEEF-vdW": -1.46}, {"member": "R = undec-10-enyl", "rev-vdW-DF2": -1.48, "r²SCAN+rVV10": -1.63, "optB88-vdW": -1.46, "BEEF-vdW": -1.4}, {"member": "R = undecyl", "rev-vdW-DF2": -1.74, "r²SCAN+rVV10": -1.9, "optB88-vdW": -1.71, "BEEF-vdW": -1.66}, {"member": "R = 12,12,12-trifluorododecyl", "rev-vdW-DF2": -0.42, "r²SCAN+rVV10": -0.57, "optB88-vdW": -0.39, "BEEF-vdW": -0.33}, {"member": "R = biphenyl-4-yl", "rev-vdW-DF2": -2.05, "r²SCAN+rVV10": -2.25, "optB88-vdW": -2.03, "BEEF-vdW": -1.98}, {"member": "R = dodecyl", "rev-vdW-DF2": -1.82, "r²SCAN+rVV10": -1.98, "optB88-vdW": -1.79, "BEEF-vdW": -1.73}, {"member": "R = octadecyl", "rev-vdW-DF2": -1.78, "r²SCAN+rVV10": -1.93, "optB88-vdW": -1.74, "BEEF-vdW": -1.71}], "agreement": {"margin": 0.3, "all methods": {"on_each_member's_sign": {"agree": 13, "disagree": 0, "too_close_to_tell": 1}, "on_each_pair's_order": {"agree": 47, "disagree": 0, "too_close_to_tell": 44}}, "r²SCAN+rVV10 against rev-vdW-DF2": {"on_each_member's_sign": {"agree": 13, "disagree": 0, "too_close_to_tell": 1}, "on_each_pair's_order": {"agree": 47, "disagree": 0, "too_close_to_tell": 44}, "mean_difference": -0.166, "mean_absolute_difference_as_percent_of_the_mean_size": 10.2, "mean_absolute_difference_in_changes_between_members_as_percent_of_their_mean_size": 3.1}, "optB88-vdW against rev-vdW-DF2": {"on_each_member's_sign": {"agree": 13, "disagree": 0, "too_close_to_tell": 1}, "on_each_pair's_order": {"agree": 48, "disagree": 0, "too_close_to_tell": 43}, "mean_difference": 0.03, "mean_absolute_difference_as_percent_of_the_mean_size": 1.8, "mean_absolute_difference_in_changes_between_members_as_percent_of_their_mean_size": 2.4}, "BEEF-vdW against rev-vdW-DF2": {"on_each_member's_sign": {"agree": 13, "disagree": 0, "too_close_to_tell": 1}, "on_each_pair's_order": {"agree": 48, "disagree": 0, "too_close_to_tell": 43}, "mean_difference": 0.0843, "mean_absolute_difference_as_percent_of_the_mean_size": 5.2, "mean_absolute_difference_in_changes_between_members_as_percent_of_their_mean_size": 2.7}}}]}